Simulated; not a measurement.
{"series": "Adsorption of the methylchlorosilanes on fluorinated monoclinic HfO₂(-111), with 18.3 F per nm², beyond DFT", "what_changes": "the number of Cl", "about": "These values are gathered from the members' own records, and the series may have further members that aren't given here. A pair of members is compared in the methods that have both. The methods disagree on it if two put it in opposite orders, each by more than any stated margin, and it's otherwise too close to tell if one is within that margin. Signs are counted likewise. A percentage is null where the mean size is within the margin. Agreement between methods doesn't show that they're right.", "quantities": [{"quantity": "adsorption energy, in eV", "methods_and_checks": ["Plane-wave PAW DFT, with one adsorbate in a periodic slab's cell. A learned potential proposed the poses, r²SCAN+rVV10 relaxed the best, and the other functionals took its lowest structure, which they relaxed again on metals and left as it was elsewhere, so another form may be lower in them. Each value is for the lowest structure found in which the adsorbate stays whole, counted from the clean slab and the free adsorbate, and is negative for binding. A member that reacted in every start, or in effect in its lowest structure, is missing. Reactions weren't searched for and no barrier was calculated, so a member with no remark on a lower product may be only metastable too. Members can also differ in their cell, as each one's coverage shows, and unlike surfaces in their slab's thickness and in how fully they're ended. The methods beyond DFT are single points on r²SCAN+rVV10's structures. The RPA takes the whole slab and PBEsol's orbitals, and rSE adds renormalised single excitations. A CCSD(T)-corrected value is RPA+rSE's on the slab, or failing that r²SCAN+rVV10's, plus CCSD(T)'s difference from it on a capped cluster."], "members": [{"member": "SiMe3Cl", "note": "0.8 per nm²; Cl bonded to the surface's Hf at 2.65 Å, with 3 Hf–O and 6 Hf–F bonds of the slab opened; counted from a metastable form of the clean slab; in r²SCAN+rVV10 its class is unchecked against measurements; in RPA+rSE its class is unchecked against measurements", "RPA+rSE": -0.54, "RPA": -0.64, "r²SCAN+rVV10": -0.69, "rev-vdW-DF2": -0.73, "RPBE-D3": -0.98, "HSE06-D3": -0.93, "ωB97M-V": -0.76}, {"member": "SiCl4", "note": "0.8 per nm²; no bond to the surface; counted from a metastable form of the clean slab; in r²SCAN+rVV10 its class is unchecked against measurements; in RPA+rSE its class is unchecked against measurements", "RPA+rSE": -0.42, "RPA": -0.34, "r²SCAN+rVV10": -0.46, "rev-vdW-DF2": -0.35, "RPBE-D3": -0.37, "HSE06-D3": -0.58, "ωB97M-V": -0.5}], "agreement": {"margin": 0.05, "all methods": {"on_each_member's_sign": {"agree": 2, "disagree": 0}, "on_each_pair's_order": {"agree": 1, "disagree": 0}}, "RPA against RPA+rSE": {"on_each_member's_sign": {"agree": 2, "disagree": 0}, "on_each_pair's_order": {"agree": 1, "disagree": 0}, "mean_difference": -0.01, "mean_absolute_difference_as_percent_of_the_mean_size": 18.7, "mean_absolute_difference_in_changes_between_members_as_percent_of_their_mean_size": 150.0}, "r²SCAN+rVV10 against RPA+rSE": {"on_each_member's_sign": {"agree": 2, "disagree": 0}, "on_each_pair's_order": {"agree": 1, "disagree": 0}, "mean_difference": -0.095, "mean_absolute_difference_as_percent_of_the_mean_size": 19.8, "mean_absolute_difference_in_changes_between_members_as_percent_of_their_mean_size": 91.7}, "rev-vdW-DF2 against RPA+rSE": {"on_each_member's_sign": {"agree": 2, "disagree": 0}, "on_each_pair's_order": {"agree": 1, "disagree": 0}, "mean_difference": -0.06, "mean_absolute_difference_as_percent_of_the_mean_size": 27.1, "mean_absolute_difference_in_changes_between_members_as_percent_of_their_mean_size": 216.7}, "RPBE-D3 against RPA+rSE": {"on_each_member's_sign": {"agree": 2, "disagree": 0}, "on_each_pair's_order": {"agree": 1, "disagree": 0}, "mean_difference": -0.195, "mean_absolute_difference_as_percent_of_the_mean_size": 51.0, "mean_absolute_difference_in_changes_between_members_as_percent_of_their_mean_size": 408.3}, "HSE06-D3 against RPA+rSE": {"on_each_member's_sign": {"agree": 2, "disagree": 0}, "on_each_pair's_order": {"agree": 1, "disagree": 0}, "mean_difference": -0.275, "mean_absolute_difference_as_percent_of_the_mean_size": 57.3, "mean_absolute_difference_in_changes_between_members_as_percent_of_their_mean_size": 191.7}, "ωB97M-V against RPA+rSE": {"on_each_member's_sign": {"agree": 2, "disagree": 0}, "on_each_pair's_order": {"agree": 1, "disagree": 0}, "mean_difference": -0.15, "mean_absolute_difference_as_percent_of_the_mean_size": 31.2, "mean_absolute_difference_in_changes_between_members_as_percent_of_their_mean_size": 116.7}}}]}